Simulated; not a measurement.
{"formula": "Ag4InP10", "space_group": "R3m", "property": "Bader charges", "method": {"name": "r²SCAN, with Bader's analysis of the density", "program": "our DFT code", "known_error": "In our tests on over 100 crystals, our DFT code's and VASP's mean charges of an element differed by 0.01 e in the median, and by about 0.3 e at most, in perchlorates, where our DFT code's match a calculation with all the electrons."}, "notes": ["Sites are numbered by element in the order of the structure's list, and are given only where an element's atoms differ by 0.05 e or more.", "A Bader charge is not an oxidation state: in a salt it's usually smaller, and in an alloy it also counts how the atoms share the space.", "Our own script averages the atoms' charges, and gives any maximum of the density on a bond between two like atoms of a non-metal or metalloid to those atoms.", "Electrons between the atoms, as in an electride, count as an atom's unless the density has a maximum there."], "structure": {"cell": {"a": 7.476, "c": 18.767}, "sites": [["Ag", "3a", 0, 0, 0], ["Ag", "9b", 0.1321, 0.8679, 0.4629], ["In", "3a", 0, 0, 0.5875], ["P", "3a", 0, 0, 0.1305], ["P", "9b", 0.1559, 0.8441, 0.3283], ["P", "9b", 0.1736, 0.8264, 0.8347], ["P", "9b", 0.1756, 0.8244, 0.9513]], "relaxed_in": "r²SCAN", "starting_structure": "a guess, made by putting other elements into another crystal's structure, and relaxing or resizing it with learned potentials"}, "values": {"mean_charges_e": {"Ag": 0.13, "In": 0.79, "P": -0.13}, "charges_of_unlike_sites_e": {"Ag1": 0.17, "Ag2": 0.12, "P1": -0.09, "P2": -0.22, "P3": -0.09, "P4": -0.09}, "mean_basin_volumes_Å3": {"Ag": 20.9, "In": 20.4, "P": 19.9}}, "ground_state": {"method": "r²SCAN", "program": "our DFT code", "energy_above_hull_meV_per_atom": 21, "magnetic_order": "none"}, "notes_on_the_results": {"notes": ["The remaining notes are on the crystal's structure and ground state.", "The ground state's Fermi level lies about 0.6 eV below a gap of about 0.7 eV, with 1 hole between them for every 15 atoms."]}, "run_times": {"this_property": ["Our DFT code, r²SCAN single point with Bader charges (15 atoms, 7×7×7 k-mesh): 19 s on 16 vCPUs (AMD EPYC)."]}}